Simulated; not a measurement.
{"material": "amorphous Si₅₈Y₃₅Al₇ oxynitride with 30% N", "family": "silicate, aluminate and oxynitride glasses", "design": {"Al": 7, "Mg": 0, "Sr": 0, "La": 0, "Y": 35, "Sc": 0, "Ta": 0, "Ti": 0, "nitrogen": 30}, "nominal_atomic_percent": {"Si": 22.69, "Y": 13.69, "Al": 2.74, "O": 42.62, "N": 18.27}, "method": "One small cell of this glass, which a learned potential quenched from the melt. r²SCAN in the DFT code relaxed the atoms without spin, in a cell whose volume the potential had set, and HSE06 was run on the result. A gap lies between a cell's highest filled and lowest empty levels at Γ, so tail and defect states count. The formation energy is from the elements' crystals and O₂ and N₂ molecules, with no correction. The quench is many orders of magnitude faster than any real melt's, and the glass has no hydrogen or pores, so a deposited film may be denser or lighter. This composition may crystallise, unmix or lose nitrogen when it is really melted.", "check_against_measurements": "None of these values has been checked against measurements.", "atoms_in_the_cell": {"Al": 2, "N": 15, "O": 35, "Si": 19, "Y": 11}, "shows_crystalline_order": false, "formation_energy_ev_per_atom": -2.625, "r2scan_gap_ev": 3.447, "hse06_gap_ev": 4.376, "relaxation": {"converged": true, "steps": 7, "energy_change_ev": -0.105, "largest_force_left_ev_per_angstrom": 0.024}, "structure_from_the_learned_potential": {"cubic_cell_side_angstrom": 10.194, "positions_angstrom": {"Al": [[9.057, 2.543, 0.604], [4.288, 6.51, 8.901]], "N": [[1.93, 2.364, 2.733], [7.47, 7.685, 4.062], [6.439, 9.73, 2.581], [5.496, 4.035, 2.76], [1.423, 6.733, 6.122], [0.875, 1.21, 5.106], [5.113, 4.922, 8.191], [4.894, 4.57, 5.421], [9.803, 8.871, 5.325], [10.022, 0.34, 2.485], [0.405, 5.3, 8.3], [2.18, 9.315, 6.415], [5.316, 1.747, 1.197], [0.747, 4.1, 5.559], [8.466, 3.466, 9.33]], "O": [[7.414, 4.98, 4.592], [4.277, 0.148, 8.323], [7.777, 2.674, 1.833], [5.268, 9.338, 0.226], [6.776, 10.079, 8.211], [4.128, 7.545, 6.039], [7.636, 5.279, 7.987], [9.629, 2.632, 3.788], [8.838, 2.375, 6.346], [0.945, 8.994, 0.177], [8.972, 8.381, 1.241], [0.176, 0.288, 7.593], [2.763, 4.92, 7.267], [3.605, 6.496, 0.259], [3.94, 2.607, 7.182], [9.746, 6.315, 4.455], [1.664, 5.802, 1.95], [6.759, 7.128, 1.451], [6.376, 2.564, 8.118], [6.39, 2.411, 4.61], [3.785, 10.164, 2.321], [9.22, 0.79, 0.081], [0.377, 3.353, 0.98], [1.65, 7.978, 3.742], [8.693, 5.811, 2.357], [6.084, 4.028, 0.132], [3.148, 3.755, 0.772], [2.756, 7.535, 8.383], [7.379, 10.115, 5.439], [2.211, 1.622, 10.043], [7.761, 7.701, 6.661], [4.224, 0.652, 4.922], [8.985, 6.178, 10.064], [4.865, 7.468, 3.128], [5.459, 7.75, 8.425]], "Si": [[5.223, 0.084, 1.539], [1.194, 5.161, 6.799], [6.345, 8.069, 2.784], [6.229, 3.14, 1.508], [0.689, 1.409, 3.398], [2.655, 7.727, 6.734], [8.332, 6.911, 1.149], [6.058, 4.002, 4.373], [8.102, 8.658, 5.448], [9.071, 4.994, 8.836], [4.168, 4.194, 6.891], [6.723, 4.053, 8.749], [10.138, 2.657, 5.48], [5.497, 9.336, 8.832], [8.232, 6.202, 3.903], [0.609, 7.537, 4.871], [0.68, 10.015, 6.09], [1.91, 2.724, 1.042], [9.908, 9.73, 1.021]], "Y": [[4.281, 2.53, 9.409], [2.067, 9.995, 8.73], [6.106, 6.445, 6.535], [0.523, 4.572, 3.189], [4.07, 2.007, 3.321], [7.864, 1.015, 3.544], [1.365, 6.641, 10.125], [3.524, 8.936, 4.204], [3.861, 5.663, 2.125], [5.566, 1.135, 6.474], [8.436, 1.309, 8.154]]}}, "structure_relaxed_by_dft": {"cubic_cell_side_angstrom": 10.194, "positions_angstrom": {"Al": [[9.062, 2.521, 0.603], [4.274, 6.496, 8.883]], "N": [[1.942, 2.386, 2.718], [7.451, 7.7, 4.081], [6.436, 9.761, 2.583], [5.496, 4.031, 2.754], [1.428, 6.724, 6.112], [0.856, 1.196, 5.079], [5.105, 4.909, 8.197], [4.905, 4.587, 5.427], [9.8, 8.869, 5.354], [10.008, 0.358, 2.477], [0.417, 5.293, 8.308], [2.181, 9.302, 6.407], [5.291, 1.756, 1.191], [0.791, 4.088, 5.556], [8.467, 3.446, 9.328]], "O": [[7.413, 4.99, 4.592], [4.289, 0.133, 8.319], [7.774, 2.644, 1.824], [5.244, 9.315, 0.245], [6.788, 10.045, 8.227], [4.128, 7.524, 6.035], [7.635, 5.26, 7.993], [9.648, 2.65, 3.792], [8.852, 2.374, 6.336], [0.961, 9.004, 0.165], [9.007, 8.366, 1.256], [0.203, 0.334, 7.575], [2.776, 4.926, 7.277], [3.6, 6.492, 0.25], [3.916, 2.608, 7.162], [9.734, 6.32, 4.456], [1.692, 5.786, 1.965], [6.76, 7.164, 1.445], [6.375, 2.558, 8.107], [6.37, 2.407, 4.611], [3.777, 10.174, 2.319], [9.243, 0.769, 0.055], [0.364, 3.358, 0.983], [1.618, 7.991, 3.742], [8.667, 5.812, 2.359], [6.096, 4.036, 0.137], [3.117, 3.791, 0.738], [2.761, 7.526, 8.37], [7.387, 10.117, 5.47], [2.199, 1.643, 10.034], [7.764, 7.712, 6.701], [4.226, 0.626, 4.93], [8.979, 6.166, 10.07], [4.867, 7.472, 3.115], [5.457, 7.735, 8.44]], "Si": [[5.212, 0.095, 1.536], [1.213, 5.16, 6.799], [6.343, 8.099, 2.789], [6.232, 3.131, 1.506], [0.684, 1.435, 3.377], [2.657, 7.723, 6.725], [8.329, 6.913, 1.144], [6.051, 4.004, 4.37], [8.105, 8.659, 5.486], [9.079, 4.977, 8.833], [4.168, 4.189, 6.885], [6.734, 4.031, 8.75], [10.152, 2.659, 5.477], [5.5, 9.321, 8.849], [8.218, 6.218, 3.905], [0.599, 7.543, 4.886], [0.691, 10.019, 6.082], [1.9, 2.748, 1.028], [9.926, 9.729, 1.014]], "Y": [[4.248, 2.586, 9.411], [2.072, 10.014, 8.715], [6.107, 6.45, 6.537], [0.512, 4.579, 3.198], [4.071, 1.987, 3.345], [7.876, 1.009, 3.591], [1.381, 6.633, 10.132], [3.506, 8.929, 4.193], [3.891, 5.653, 2.105], [5.528, 1.119, 6.494], [8.444, 1.289, 8.135]]}}, "run_times": ["a learned potential's quench at 7 K/ps in LAMMPS, 4 melts to a run, 4 runs (399 to 401 atoms): 5,465 to 5,911 s each on 4 vCPUs (AMD EPYC).", "a learned potential's quench of 6 small cells in LAMMPS (82 atoms): 222 s on 4 vCPUs (AMD EPYC).", "r²SCAN relaxation, 6 runs (79 to 82 atoms): 23 to 107 s each on 16 vCPUs (AMD EPYC, Intel Xeon).", "r²SCAN single point, 6 runs (79 to 82 atoms): 6 to 11 s each on 16 vCPUs (AMD EPYC).", "HSE06 single point, 6 runs (79 to 82 atoms): 14 to 26 s each on 16 vCPUs (AMD EPYC, Intel Xeon)."]}